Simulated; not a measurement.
{"material": "Pmn2₁ Cu₂CdSiSe₄(010) on Pnma YF₃(101)", "family": "junctions of semiconductors and insulators", "design": {"substrate": "YF3", "film": "Cu2CdSiSe4", "fit": 1}, "method": "One abrupt interface between two stoichiometric slabs in vacuum, at 0 K, with the film strained to the substrate. Indices are on the axes of each space group's standard setting. Each crystal was relaxed beforehand in r²SCAN+rVV10 in VASP. The learned potential PET-MAD ranked its faces and endings, and with D3 chose the arrangement, and but for magnetic metals and some other magnets set the film's thinning and inner displacements and each slab's far face, which DFT holds as they are. r²SCAN+rVV10 in our DFT code (PAW, 480 eV, dipole correction) relaxed up to 6 Å on each side of the interface, and the same atoms of each slab alone, for up to three pairs of endings. The values are those of the pair with the highest work of separation less the cost of its two cuts, which is the potential's less what the bare slabs gain in DFT. Band edges are those of the unstrained bulk crystals in HSE06, plus any spin–orbit shift from r²SCAN in VASP, lined up by the atoms' potentials in each slab's middle, and followed to the interface along any field there.", "check_against_measurements": {"summary": "The valence offsets were compared with published measurements on 103 pairs, whatever face was measured, and the conduction offsets on 40, many of them derived from measured gaps. They were 0.91 and 0.93 eV off (root mean square). Half of the valence offsets were within 0.38 eV, but 19 missed by over 1 eV, and the worst by 3.9 eV. Sorted afterwards, those with a face that is said to be made neutral by a partly filled plane, or with a warning of a field, did no better than predicting no change, and those with a gap of over 6 eV were about 1.2 eV off. The work and the dipole are unchecked. About a fifth of the library was added after this comparison: most of its magnets, ordered alloys and semimetals, every crystal of over 24 atoms, and those with Pr, Nd or a noble gas.", "properties": {"valence offset": {"bar": "missed, with a mean error in a change of 0.92 eV, against a bar of 0.35 and 1.76 for predicting no change", "least_change_taken_as_resolved": "0.95 eV"}, "conduction offset": {"bar": "missed, with a mean error in a change of 0.70 eV, against a bar of 0.35 and 1.42 for predicting no change", "least_change_taken_as_resolved": "0.95 eV"}}}, "warnings": ["Nothing tests how far the two crystals would react in time, or whether this interface could be grown. Other faces, endings or oxygen contents can give very different values."], "caution": "Some of these results are doubtful; see the notes after them.", "substrate": {"formula": "YF3", "space_group": "Pnma", "lattice_lengths_A": [6.37, 6.835, 4.34], "face": "(101)", "cells_in_the_ending": 1, "outer_planes_before_relaxing": "F, F at 0.6 Å, F₂ at 1.0 Å, Y at 1.3 Å (the cut goes through a plane of F₂, and leaves it partly filled, with F)", "on_the_relaxed_bare_face": "each element's outermost atom lies at a depth of 0.0 Å for F and 1.3 Å for Y", "hse06_gap_eV": 10.31, "r2scan_rvv10_gap_without_spin_orbit_coupling_eV": 8.72, "spin_orbit_coupling_included": true, "bare_ionisation_energy_eV": 10.91, "bare_electron_affinity_eV": 0.59}, "film": {"formula": "Cu2CdSiSe4", "space_group": "Pmn2_1", "lattice_lengths_A": [7.989, 6.775, 6.556], "face": "(010)", "cells_in_the_ending": 1, "outer_planes_before_relaxing": "Cu₂Se₂, SiSe at 1.0 Å, CdSe at 1.3 Å", "on_the_relaxed_bare_face": "each element's outermost atom lies at a depth of 0.0 Å for Se, 0.8 Å for Cu, 1.1 Å for Si and 1.4 Å for Cd", "note": "The lattice lengths are the unstrained crystal's, and the bare levels the strained film's.", "hse06_gap_eV": 1.57, "r2scan_rvv10_gap_without_spin_orbit_coupling_eV": 0.8, "spin_orbit_coupling_included": true, "bare_ionisation_energy_eV": 5.57, "bare_electron_affinity_eV": 4.0}, "fit": "1 cell of Cu₂CdSiSe₄(010) on 1 of YF₃(101), with [001] along [010], in 52.7 Å² and 160 atoms; the film is strained by +4.2% and −3.5% in the plane and +0.2% along its normal", "values": {"valence_offset_eV": 5.29, "conduction_offset_eV": -3.45, "work_of_separation_J_per_m2": 0.45, "shortest_distance_across_A": 2.2, "interface_dipole_eV": -0.04, "alignment": "straddling (type I), with the lower conduction edge in Cu₂CdSiSe₄ and the higher valence edge in Cu₂CdSiSe₄"}, "standard_errors": {}, "definitions": {"valence_offset_eV": "The film's valence edge less the substrate's.", "conduction_offset_eV": "The film's conduction edge less the substrate's.", "work_of_separation_J_per_m2": "The energy to part the interface into two relaxed slabs, with the film still strained.", "shortest_distance_across_A": "The shortest distance between an atom of the substrate and one of the film.", "interface_dipole_eV": "How far joining raises the film's levels against the substrate's, from where a common vacuum level puts them."}, "search": ["the learned potential PET-MAD, with D3's dispersion, relaxed 32 placings, and has a work of separation of 0.48 J/m² for this one", "YF₃ ends, before relaxing and in one cell of its face, in F, F at 0.6 Å, F₂ at 1.0 Å, Y at 1.3 Å (the cut goes through a plane of F₂, and leaves it partly filled, with F)", "Cu₂CdSiSe₄ ends, before relaxing and in one cell of its face, in Cu₂Se₂, SiSe at 1.0 Å, CdSe at 1.3 Å"], "other_endings": [], "bonding": "shortest distance across 2.20 Å (Cu–F, the film's atom first); contacts within 1.17 times their covalent radii and 0.7 Å of both atoms' shortest: Cu–F 1.9 per nm² at 2.20 Å, Se–Y 3.8 per nm² at 3.31–3.38 Å", "structure": {"cell_A": [[6.835, 0.0, 0.0], [0.0, 7.708, 0.0], [0.0, 0.0, 61.44]], "symbols": "F F F F Y Y F F F F Y Y F F F F F F F F Y Y F F F F Y Y F F F F F F F F Y Y F F F F Y Y F F F F F F F F Y Y F F F F Y Y F F F F F F F F Y Y F F F F Y Y F F F F F F F F Y Y F F F F Y Y F F F F Se Se Cu Cu Se Si Cd Se Se Cd Si Se Cu Cu Se Se Se Se Cu Cu Se Si Cd Se Se Cd Si Se Cu Cu Se Se Se Se Cu Cu Se Si Cd Se Se Cd Si Se Cu Cu Se Se Se Se Cu Cu Se Si Cd Se Se Cd Si Se Cu Cu Se Se", "substrate_atoms": 96, "positions_from_the_learned_potential_A": [[1.71, 5.77, 6.68], [1.71, 2.04, 7.22], [3.79, 0.32, 7.44], [6.47, 0.32, 7.44], [1.71, 4.05, 8.01], [1.71, 7.63, 8.11], [3.89, 3.42, 8.23], [6.36, 3.42, 8.23], [3.09, 5.75, 8.79], [0.33, 5.75, 8.79], [5.13, 1.41, 8.79], [5.13, 4.99, 9.41], [2.98, 1.25, 9.63], [0.44, 1.25, 9.63], [5.13, 7.21, 10.02], [1.71, 3.67, 10.2], [5.13, 2.98, 10.57], [1.71, 7.03, 10.9], [3.86, 5.31, 11.24], [6.39, 5.31, 11.24], [1.71, 1.48, 11.5], [1.71, 5.08, 12.02], [3.86, 0.91, 12.05], [6.39, 0.91, 12.05], [2.99, 3.23, 12.42], [0.43, 3.23, 12.42], [5.13, 6.76, 12.49], [5.13, 2.6, 12.94], [2.99, 6.51, 13.26], [0.43, 6.51, 13.26], [5.13, 4.8, 13.65], [1.71, 1.16, 13.81], [5.13, 0.53, 14.26], [1.71, 4.6, 14.42], [3.85, 2.89, 14.81], [6.4, 2.89, 14.81], [1.71, 6.79, 15.13], [1.71, 2.63, 15.58], [3.85, 6.17, 15.65], [6.4, 6.17, 15.65], [2.99, 0.78, 16.0], [0.43, 0.78, 16.0], [5.13, 4.32, 16.07], [5.13, 0.16, 16.52], [2.99, 4.06, 16.85], [0.43, 4.06, 16.85], [5.13, 2.35, 17.24], [1.71, 6.43, 17.39], [5.13, 5.79, 17.85], [1.71, 2.16, 18.0], [3.85, 0.45, 18.4], [6.4, 0.45, 18.4], [1.71, 4.35, 18.72], [1.71, 0.19, 19.17], [3.85, 3.72, 19.24], [6.4, 3.72, 19.24], [2.99, 6.05, 19.59], [0.43, 6.05, 19.59], [5.13, 1.88, 19.66], [5.13, 5.42, 20.11], [2.99, 1.62, 20.43], [0.43, 1.62, 20.43], [5.13, 7.62, 20.83], [1.71, 3.98, 20.98], [5.13, 3.35, 21.44], [1.71, 7.42, 21.59], [3.85, 5.71, 21.98], [6.4, 5.71, 21.98], [1.71, 1.91, 22.31], [1.71, 5.45, 22.73], [3.85, 1.3, 22.85], [6.41, 1.3, 22.85], [2.98, 3.61, 23.19], [0.44, 3.61, 23.18], [5.12, 7.15, 23.22], [5.13, 3.02, 23.7], [2.97, 6.92, 23.99], [0.44, 6.91, 23.99], [5.12, 5.2, 24.43], [1.72, 1.55, 24.68], [5.12, 0.88, 25.05], [1.71, 5.03, 25.23], [3.84, 3.24, 25.58], [6.42, 3.25, 25.57], [1.7, 7.25, 25.84], [1.71, 3.12, 26.48], [3.77, 6.57, 26.39], [6.46, 6.58, 26.39], [2.96, 1.16, 27.03], [0.45, 1.15, 26.98], [5.12, 4.68, 26.88], [5.12, 0.55, 27.24], [3.09, 4.33, 27.71], [0.35, 4.39, 27.69], [5.17, 2.63, 27.96], [5.1, 6.34, 28.45], [4.93, 6.37, 54.75], [4.93, 2.8, 54.76], [2.74, 6.42, 53.95], [2.75, 2.73, 53.95], [1.27, 4.58, 53.99], [5.78, 4.58, 53.64], [5.79, 0.73, 53.35], [1.68, 0.72, 53.32], [5.15, 4.58, 51.41], [2.44, 4.58, 51.51], [2.39, 0.73, 51.15], [4.69, 0.73, 50.94], [5.9, 6.49, 50.18], [5.9, 2.67, 50.18], [1.49, 6.65, 50.06], [1.49, 2.51, 50.06], [4.91, 6.37, 47.96], [4.91, 2.8, 47.96], [2.48, 6.53, 47.84], [2.49, 2.64, 47.84], [1.29, 4.58, 47.01], [5.8, 4.58, 46.83], [5.88, 0.73, 46.6], [1.73, 0.73, 46.6], [5.14, 4.58, 44.63], [2.46, 4.58, 44.63], [2.39, 0.73, 44.4], [4.7, 0.73, 44.21], [5.9, 6.49, 43.38], [5.9, 2.67, 43.39], [1.49, 6.65, 43.27], [1.49, 2.51, 43.27], [4.91, 6.37, 41.17], [4.91, 2.8, 41.17], [2.48, 6.53, 41.04], [2.49, 2.64, 41.05], [1.29, 4.58, 40.22], [5.8, 4.58, 40.04], [5.88, 0.73, 39.8], [1.73, 0.73, 39.8], [5.14, 4.58, 37.84], [2.46, 4.58, 37.84], [2.39, 0.73, 37.6], [4.7, 0.73, 37.42], [5.9, 6.49, 36.59], [5.9, 2.67, 36.6], [1.49, 6.65, 36.47], [1.49, 2.51, 36.47], [4.91, 6.37, 34.37], [4.91, 2.8, 34.38], [2.49, 6.49, 34.25], [2.49, 2.65, 34.25], [1.28, 4.58, 33.41], [5.81, 4.58, 33.28], [5.9, 0.72, 32.98], [1.73, 0.71, 33.04], [5.08, 4.66, 31.12], [2.4, 4.67, 30.97], [2.3, 0.76, 30.81], [4.63, 0.8, 30.61], [6.12, 6.64, 30.37], [6.01, 2.67, 30.3], [1.5, 6.73, 29.6], [1.44, 2.56, 29.75]], "relaxed_positions_A": [[1.71, 5.77, 6.68], [1.71, 2.04, 7.22], [3.79, 0.32, 7.44], [6.47, 0.32, 7.44], [1.71, 4.05, 8.01], [1.71, 7.63, 8.11], [3.89, 3.42, 8.23], [6.36, 3.42, 8.23], [3.09, 5.75, 8.79], [0.33, 5.75, 8.79], [5.13, 1.41, 8.79], [5.13, 4.99, 9.41], [2.98, 1.25, 9.63], [0.44, 1.25, 9.63], [5.13, 7.21, 10.02], [1.71, 3.67, 10.2], [5.13, 2.98, 10.57], [1.71, 7.03, 10.9], [3.86, 5.31, 11.24], [6.39, 5.31, 11.24], [1.71, 1.48, 11.5], [1.71, 5.08, 12.02], [3.86, 0.91, 12.05], [6.39, 0.91, 12.05], [2.99, 3.23, 12.42], [0.43, 3.23, 12.42], [5.13, 6.76, 12.49], [5.13, 2.6, 12.94], [2.99, 6.51, 13.26], [0.43, 6.51, 13.26], [5.13, 4.8, 13.65], [1.71, 1.16, 13.81], [5.13, 0.53, 14.26], [1.71, 4.6, 14.42], [3.85, 2.89, 14.81], [6.4, 2.89, 14.81], [1.71, 6.79, 15.13], [1.71, 2.63, 15.58], [3.85, 6.17, 15.65], [6.4, 6.17, 15.65], [2.99, 0.78, 16.0], [0.43, 0.78, 16.0], [5.13, 4.32, 16.07], [5.13, 0.16, 16.52], [2.99, 4.06, 16.85], [0.43, 4.06, 16.85], [5.13, 2.35, 17.24], [1.71, 6.43, 17.39], [5.13, 5.79, 17.85], [1.71, 2.16, 18.0], [3.85, 0.45, 18.4], [6.4, 0.45, 18.4], [1.71, 4.35, 18.72], [1.71, 0.19, 19.17], [3.85, 3.72, 19.24], [6.4, 3.72, 19.24], [2.99, 6.05, 19.59], [0.43, 6.05, 19.59], [5.13, 1.88, 19.66], [5.13, 5.42, 20.11], [2.99, 1.62, 20.43], [0.43, 1.62, 20.43], [5.13, 7.62, 20.83], [1.71, 3.98, 20.98], [5.13, 3.35, 21.44], [1.71, 7.42, 21.59], [3.85, 5.71, 21.98], [6.4, 5.71, 21.98], [1.71, 1.91, 22.31], [1.71, 5.45, 22.76], [3.85, 1.29, 22.83], [6.4, 1.29, 22.84], [2.98, 3.61, 23.17], [0.44, 3.61, 23.17], [5.12, 7.14, 23.23], [5.13, 3.0, 23.71], [2.97, 6.92, 23.98], [0.44, 6.91, 23.98], [5.12, 5.18, 24.41], [1.72, 1.55, 24.66], [5.12, 0.88, 25.03], [1.71, 5.03, 25.2], [3.83, 3.23, 25.55], [6.42, 3.24, 25.55], [1.7, 7.26, 25.83], [1.71, 3.12, 26.48], [3.77, 6.57, 26.37], [6.46, 6.57, 26.37], [2.96, 1.16, 26.98], [0.45, 1.15, 26.94], [5.12, 4.67, 26.86], [5.12, 0.54, 27.24], [3.09, 4.34, 27.68], [0.35, 4.39, 27.65], [5.17, 2.63, 27.9], [5.09, 6.33, 28.42], [4.93, 6.36, 54.75], [4.94, 2.79, 54.76], [2.75, 6.41, 53.94], [2.75, 2.72, 53.95], [1.27, 4.57, 53.99], [5.78, 4.58, 53.63], [5.79, 0.72, 53.35], [1.68, 0.71, 53.32], [5.15, 4.57, 51.41], [2.45, 4.57, 51.51], [2.39, 0.72, 51.15], [4.69, 0.72, 50.94], [5.9, 6.48, 50.17], [5.91, 2.66, 50.18], [1.49, 6.64, 50.06], [1.49, 2.5, 50.06], [4.91, 6.36, 47.96], [4.91, 2.79, 47.96], [2.48, 6.52, 47.83], [2.49, 2.63, 47.84], [1.29, 4.57, 47.01], [5.81, 4.57, 46.83], [5.88, 0.72, 46.59], [1.73, 0.72, 46.59], [5.15, 4.57, 44.63], [2.47, 4.57, 44.63], [2.39, 0.72, 44.39], [4.71, 0.72, 44.21], [5.9, 6.48, 43.38], [5.91, 2.66, 43.39], [1.49, 6.64, 43.26], [1.49, 2.5, 43.26], [4.91, 6.36, 41.16], [4.91, 2.79, 41.17], [2.48, 6.52, 41.04], [2.49, 2.63, 41.05], [1.29, 4.57, 40.22], [5.81, 4.57, 40.04], [5.88, 0.72, 39.8], [1.73, 0.72, 39.8], [5.15, 4.57, 37.84], [2.47, 4.57, 37.84], [2.39, 0.72, 37.6], [4.71, 0.72, 37.42], [5.9, 6.48, 36.59], [5.91, 2.66, 36.6], [1.49, 6.64, 36.47], [1.49, 2.5, 36.47], [4.91, 6.36, 34.37], [4.91, 2.79, 34.38], [2.49, 6.49, 34.26], [2.49, 2.64, 34.25], [1.29, 4.57, 33.4], [5.81, 4.57, 33.27], [5.9, 0.71, 32.98], [1.74, 0.71, 33.03], [5.08, 4.65, 31.11], [2.39, 4.66, 30.98], [2.31, 0.75, 30.81], [4.65, 0.81, 30.58], [6.11, 6.64, 30.35], [6.03, 2.69, 30.26], [1.5, 6.72, 29.59], [1.46, 2.55, 29.73]], "largest_force_eV_per_A": 0.009}, "notes_on_the_results": {"warnings": ["YF₃'s bare levels, and so the dipole, are those of its partly filled plane, and may be far from a real surface's. So may the line-up, where the crystals hardly bond."]}, "run_times": ["structure search with the learned potential PET-MAD and D3 (160 atoms): 365 s on 16 vCPUs (AMD EPYC).", "r²SCAN+rVV10 potentials and edges of a bulk crystal in our DFT code, 2 runs (16 atoms): 5 to 9 s each on 16 vCPUs (AMD EPYC).", "HSE06 band edges of a bulk crystal in our DFT code, 2 runs (16 atoms): 9 to 16 s each on 16 vCPUs (AMD EPYC, Intel Xeon).", "r²SCAN+rVV10 relaxation of a slab in our DFT code, 3 runs (64 to 160 atoms): 67 to 476 s each on 16 vCPUs (AMD EPYC, Intel Xeon).", "r²SCAN+rVV10 single point of a slab in our DFT code, 3 runs (64 to 160 atoms): 63 to 295 s each on 16 vCPUs (AMD EPYC)."]}